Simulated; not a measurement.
{"subject": "Segregation of Mo to the (20-21)[1-210] symmetric tilt boundary of Ru (hcp)", "series": ["Guests at the (20-21)[1-210] symmetric tilt boundary of Ru (hcp), in which the guest changes", "Mo at the grain boundaries of Ru (hcp), in which the boundary changes", "Mo at the (20-21)[1-210] symmetric tilt boundary of hcp metals, in which the host changes"], "method": "Plane-wave PAW r²SCAN, at a cutoff of 450 eV, with no spin–orbit coupling, zero-point energy or entropy. The periodic cell has 132 sites and one guest for every 0.72 nm² of the boundary, 8.1 Å from its images. Its size is fixed, and its second boundary, whose atoms are held, is 12.5 Å away. The learned potential PET-MAD proposed forms at the boundary from 23 starts. r²SCAN relaxed 7 of those forms, mostly the likeliest to be lowest. The perfect crystal, in a cell of 96 sites, was searched likewise. The starts had the guest both on sites and in holes, and an atom that it replaces goes to the perfect crystal. A guest beside a vacancy wasn't tried, and a large one may lie lower there. Relaxations ran to 0.015 eV/Å, looser than the program's default, on 5 k-points with a Gaussian smearing of 0.25 eV. Each energy is a single point on 33 k-points, at a smearing of 0.15 eV, with a search for lower electronic states, extrapolated to no smearing. In those the program solves a few k-points and interpolates to the rest, which isn't its default, and the search's trials take a coarser mesh. The other cells' meshes are about as dense. The other methods are such single points on r²SCAN's lowest structures, scaled to their own volume of Ru: PBEsol (360 eV, lengths × 0.9954) and RPBE (360 eV, lengths × 1.0116). Neighbours are an element's atoms up to 1.25 times as far as its nearest. A segregation energy is a form's energy less that of the guest's lowest form in the perfect crystal, so a negative one means that the boundary binds it. Whether the guest would dissolve or precipitate isn't tested.", "known_errors": "In our tests on 14 cases in metals, twice the area moved the lowest segregation energy by 0.04 eV on average (6% of the mean size, and at most 0.20 eV), and the change in the work of separation by 0.05 eV on average (5% of the mean size, and at most 0.39 eV). Harder searches on other potentials found a form over 0.05 eV lower, in the bulk or at the boundary, in none of 40 random cases, and on the faces in 1 of 40.", "lab_check": "This sort missed its lab check, of segregation energies in metals. Differences between guests' enthalpies in one metal were off by 0.43 eV, or 139% of their measured size. The median of three of our higher-energy boundaries stood for a polycrystal. Ours is the lowest site's energy at 0 K, while a measurement is made hot, and averages over many sites.", "clean_boundary": {"method": "r²SCAN", "crystal": "hcp", "disorientation_deg": 30.73, "energy_J_m2": 1.03, "excess_volume_A": 0.12, "work_of_separation_J_m2": 5.5, "roomiest_hole_radius_A": 2.03, "roomiest_hole_radius_in_the_bulk_A": 1.89, "repeat_in_coincidence_cells": 1, "found_by": "A search of 1,447 trials on interatomic potentials, ranked by the learned PET-MAD, varied the grains' slide, the boundary's number of atoms and its repeat, at the crystal's composition. r²SCAN relaxed the lowest candidates, and this is the lowest of those that ended soundly, or the simplest that ties with it."}, "in_the_perfect_crystal": [{"form": "in place of Ru", "r²SCAN": {"site_without_the_guest": {"neighbours": "12 Ru at a mean 2.67 Å", "Voronoi_volume_A3": 13.5}, "guest_to_neighbours_A": {"Ru": [2.65, 2.65, 2.65, 2.65, 2.65, 2.65, 2.72, 2.72, 2.72, 2.72, 2.72, 2.72]}, "guest_Voronoi_volume_A3": 13.7, "largest_move_of_the_host_A": 0.02, "guest_Bader_charge_e": 0.85}}], "at_the_boundary": [{"form": "in place of Ru, on the plane (the roomiest site)", "such_places_per_nm2": 4.18, "r²SCAN": {"site_without_the_guest": {"neighbours": "12 Ru at a mean 2.73 Å", "Voronoi_volume_A3": 14.7}, "guest_to_neighbours_A": {"Ru": [2.66, 2.67, 2.69, 2.69, 2.74, 2.74, 2.75, 2.75, 2.81, 2.81, 2.81, 2.81]}, "guest_Voronoi_volume_A3": 14.8, "largest_move_of_the_host_A": 0.03, "guest_Bader_charge_e": 0.84, "segregation_energy_eV": -0.21}}, {"form": "in place of Ru, 2.2 Å from the plane", "such_places_per_nm2": 8.37, "r²SCAN": {"site_without_the_guest": {"neighbours": "12 Ru at a mean 2.67 Å", "Voronoi_volume_A3": 13.5}, "guest_to_neighbours_A": {"Ru": [2.63, 2.63, 2.65, 2.65, 2.66, 2.67, 2.67, 2.72, 2.72, 2.73, 2.73, 2.76]}, "guest_Voronoi_volume_A3": 13.6, "largest_move_of_the_host_A": 0.02, "guest_Bader_charge_e": 0.84, "segregation_energy_eV": -0.06}}, {"form": "in place of Ru, 2.4 Å from the plane", "such_places_per_nm2": 8.37, "r²SCAN": {"site_without_the_guest": {"neighbours": "12 Ru at a mean 2.69 Å", "Voronoi_volume_A3": 13.7}, "guest_to_neighbours_A": {"Ru": [2.6, 2.61, 2.63, 2.63, 2.69, 2.69, 2.71, 2.71, 2.76, 2.76, 2.8, 2.8]}, "guest_Voronoi_volume_A3": 13.9, "largest_move_of_the_host_A": 0.03, "guest_Bader_charge_e": 0.84, "segregation_energy_eV": -0.06}}, {"form": "in place of Ru, 3.5 Å from the plane", "such_places_per_nm2": 8.37, "r²SCAN": {"site_without_the_guest": {"neighbours": "12 Ru at a mean 2.67 Å", "Voronoi_volume_A3": 13.5}, "guest_to_neighbours_A": {"Ru": [2.65, 2.65, 2.65, 2.66, 2.66, 2.66, 2.67, 2.68, 2.71, 2.71, 2.74, 2.74]}, "guest_Voronoi_volume_A3": 13.6, "largest_move_of_the_host_A": 0.02, "guest_Bader_charge_e": 0.86, "segregation_energy_eV": -0.05}}, {"form": "in place of Ru, 1.3 Å from the plane", "such_places_per_nm2": 8.37, "r²SCAN": {"site_without_the_guest": {"neighbours": "11 Ru at a mean 2.65 Å", "Voronoi_volume_A3": 13.9}, "guest_to_neighbours_A": {"Ru": [2.63, 2.63, 2.64, 2.65, 2.66, 2.68, 2.69, 2.7, 2.7, 2.71, 2.72]}, "guest_Voronoi_volume_A3": 14.2, "largest_move_of_the_host_A": 0.05, "guest_Bader_charge_e": 0.85, "segregation_energy_eV": -0.01}}, {"form": "in place of Ru, 3.4 Å from the plane (the tightest site)", "such_places_per_nm2": 8.37, "r²SCAN": {"site_without_the_guest": {"neighbours": "12 Ru at a mean 2.66 Å", "Voronoi_volume_A3": 13.3}, "guest_to_neighbours_A": {"Ru": [2.63, 2.63, 2.64, 2.66, 2.66, 2.68, 2.68, 2.69, 2.69, 2.7, 2.71, 2.71]}, "guest_Voronoi_volume_A3": 13.5, "largest_move_of_the_host_A": 0.02, "guest_Bader_charge_e": 0.84, "segregation_energy_eV": 0.05}}], "lowest_form": {"segregation_energy_eV": {"r²SCAN": -0.21, "PBEsol": -0.22, "RPBE": -0.19}, "agreement": "The methods agree on the sign. In r²SCAN, PBEsol and RPBE the boundary binds the guest. They span 0.03 eV, or 14% of the largest."}, "cohesion": {"method": "The cell is parted at the weakest cut that was found for the clean boundary (others may be as weak) by 13 Å of vacuum, with a dipole correction, and relaxed. The change in the work of separation is the guest's energy on the faces less that in its lowest form at the boundary (Rice and Wang's measure), so a positive one strengthens it and a negative one embrittles it. This is ideal brittle parting, with no plasticity, and it matters only as far as the guest gathers there. r²SCAN relaxed 4 of the potential's forms on the faces.", "lab_check": "This sort passed its lab check, of the sign of a guest's effect on cohesion in metals. Most of those measurements are loose, and the size of the change is unchecked.", "doubts": ["Some of these results are doubtful; see the notes after them."], "with_the_guest_in_its_lowest_form_on_or_just_under_either_face": {"form": "in place of Ru, 2.1 Å beneath the outermost plane of a face", "r²SCAN": {"site_without_the_guest": {"neighbours": "12 Ru at a mean 2.65 Å", "Voronoi_volume_A3": 13.1}, "guest_to_neighbours_A": {"Ru": [2.52, 2.6, 2.6, 2.62, 2.62, 2.67, 2.69, 2.69, 2.7, 2.7, 2.77, 2.77]}, "guest_Voronoi_volume_A3": 13.3, "largest_move_of_the_host_A": 0.04, "guest_Bader_charge_e": 0.93, "change_in_work_function_eV": -0.02, "segregation_energy_eV": -0.39}, "change_in_work_of_separation_eV_per_guest": {"r²SCAN": -0.18, "PBEsol": -0.15, "RPBE": -0.18}, "at_this_coverage": {"r²SCAN": {"J_m2": -0.04, "percent_of_the_clean_work": -0.7}}, "agreement": "The methods agree on the sign. In r²SCAN, PBEsol and RPBE it lowers the work of separation of the boundary. They span 0.03 eV, or 17% of the largest."}, "with_the_guest_left_where_that_cut_finds_it": {"form": "in place of Ru, 0.2 Å beneath the outermost plane of a face", "r²SCAN": {"site_without_the_guest": {"neighbours": "8 Ru at a mean 2.63 Å"}, "guest_to_neighbours_A": {"Ru": [2.54, 2.63, 2.64, 2.64, 2.64, 2.64, 2.7, 2.71]}, "largest_move_of_the_host_A": 0.03, "guest_Bader_charge_e": 0.7, "change_in_work_function_eV": -0.05, "segregation_energy_eV": -0.07}, "change_in_work_of_separation_eV_per_guest": {"r²SCAN": 0.14, "PBEsol": 0.13, "RPBE": 0.19}, "at_this_coverage": {"r²SCAN": {"J_m2": 0.03, "percent_of_the_clean_work": 0.6}}, "agreement": "The methods agree on the sign. In r²SCAN, PBEsol and RPBE it raises the work of this parting, which isn't the easiest. They span 0.06 eV, or 32% of the largest."}, "notes_on_the_results": {"doubts": ["In r²SCAN, on the faces, the cell without the guest is magnetic, which may be an artefact."]}}, "structure": {"about": "The lowest form at the boundary, relaxed in r²SCAN, in Å, from the guest outwards. The boundary is normal to z.", "cell": [[8.112, 0.0, 0.0], [-4.056, 8.84, 0.0], [0.0, 0.0, 25.071]], "atoms": "Mo 0.00 0.00 0.00; Ru -1.35 2.30 0.00; Ru 1.36 2.30 0.00; Ru 2.69 0.00 0.00; Ru -2.69 0.00 0.00; Ru 0.00 -2.47 1.18; Ru 0.00 -2.47 -1.18; Ru 0.00 1.63 -2.21; Ru 0.00 1.64 2.21; Ru -1.36 -0.61 -2.38; Ru -1.36 -0.61 2.38; Ru 1.36 -0.61 -2.38; Ru 1.36 -0.61 2.38; Ru -2.70 -2.46 1.18; Ru -2.70 -2.47 -1.17; Ru 2.70 -2.47 -1.17; Ru 2.71 -2.46 1.18; Ru -2.70 1.64 -2.20; Ru -2.70 1.64 2.20; Ru 2.71 1.64 -2.20; Ru 2.71 1.64 2.20; Ru 0.00 4.13 -1.34; Ru 0.00 4.13 1.34; Ru -4.05 2.27 0.00; Ru 4.06 -0.60 -2.37; Ru 4.06 -0.60 2.37; Ru -1.35 -3.07 -3.39; Ru -1.35 -3.07 3.40; Ru 1.36 -3.07 -3.39; Ru 1.36 -3.07 3.40; Ru -1.35 1.03 -4.48; Ru -1.35 1.04 4.49; Ru 1.36 1.03 -4.48; Ru 1.36 1.04 4.49; Ru 0.00 -1.22 -4.66; Ru 0.00 -1.22 4.66; Ru -2.70 4.14 1.34; Ru -2.71 4.14 -1.34; Ru -1.35 3.50 -3.52; Ru -1.35 3.50 3.52; Ru 1.36 3.50 -3.52; Ru 1.36 3.50 3.52; Ru -2.70 -1.22 -4.67; Ru -2.70 -1.22 4.67; Ru 2.71 -1.22 -4.67; Ru 2.71 -1.22 4.67; Ru 4.06 -3.07 -3.39; Ru 4.06 -3.07 3.39; Ru -4.05 1.03 -4.48; Ru -4.05 1.03 4.48; Ru -4.05 3.49 3.52; Ru -4.06 3.49 -3.52; Ru 0.00 2.88 -5.81; Ru 0.00 2.88 5.81; Ru 0.01 -3.71 -5.62; Ru 0.01 -3.70 5.62; Ru 0.01 0.42 -6.73; Ru 0.01 0.42 6.73; Ru -5.41 4.14 1.34; Ru -5.41 4.14 -1.34; Ru -2.70 2.88 -5.81; Ru -2.70 2.88 5.81; Ru 2.71 2.88 -5.81; Ru 2.71 2.88 5.81; Ru 2.71 -3.71 -5.62; Ru 2.71 -3.71 5.62; Ru -2.70 0.42 -6.73; Ru -2.70 0.42 6.74; Ru 2.71 0.42 -6.74; Ru 2.71 0.42 6.74; Ru -1.35 -1.84 -6.92; Ru -1.35 -1.84 6.92; Ru 1.35 -1.84 -6.92; Ru 1.35 -1.84 6.92; Ru 4.06 -1.84 -6.92; Ru 4.06 -1.84 6.92; Ru -1.35 2.26 -8.05; Ru -1.35 2.26 8.06; Ru 1.35 2.26 -8.05; Ru 1.36 2.26 8.06; Ru 5.41 -3.71 -5.62; Ru 5.41 -3.71 5.62; Ru -1.35 -4.33 -7.88; Ru -1.35 -4.33 7.88; Ru 1.36 -4.33 -7.88; Ru 1.36 -4.33 7.88; Ru -1.35 -0.20 -9.02; Ru 1.36 -0.20 -9.02; Ru -1.35 -0.20 9.02; Ru 1.36 -0.20 9.02; Ru -4.05 2.26 8.06; Ru -4.05 2.26 -8.05; Ru 0.00 -2.48 -9.15; Ru 0.00 -2.48 9.15; Ru -2.70 -2.48 -9.15; Ru -2.70 -2.48 9.15; Ru 2.71 -2.48 -9.15; Ru 2.71 -2.48 9.15; Ru 4.06 -4.33 -7.88; Ru 4.06 -4.33 7.88; Ru 4.06 -0.20 -9.02; Ru 4.06 -0.20 9.02; Ru 0.00 1.65 -10.33; Ru 0.00 1.65 10.33; Ru -2.70 1.65 -10.33; Ru 2.71 1.65 -10.33; Ru -2.70 1.65 10.33; Ru 2.71 1.65 10.33; Ru -1.35 3.90 -10.17; Ru -1.35 3.90 10.17; Ru 1.36 3.90 -10.17; Ru 1.36 3.90 10.17; Ru 0.00 -0.84 -11.20; Ru 0.00 -0.84 11.21; Ru -2.70 -0.84 -11.20; Ru -2.70 -0.84 11.21; Ru 2.71 -0.84 -11.20; Ru 2.71 -0.84 11.21; Ru -4.05 3.90 -10.17; Ru -4.05 3.90 10.17; Ru -1.35 -3.08 -11.36; Ru -1.35 -3.08 11.36; Ru 1.36 -3.08 -11.36; Ru 1.36 -3.08 11.36; Ru 4.06 -3.08 -11.36; Ru 4.06 -3.08 11.36; Ru -1.35 1.03 -12.53; Ru 1.36 1.03 -12.53; Ru 0.00 3.30 -12.53; Ru -4.05 1.03 -12.53; Ru -2.70 3.30 -12.53; Ru -5.40 3.30 -12.53"}, "run_times": ["relaxations with the learned potential PET-MAD, which propose the guest's sites, 3 runs (96 to 132 atoms): 121 to 153 s each on 16 vCPUs (AMD EPYC, Intel Xeon).", "r²SCAN relaxation, 13 runs (96 to 132 atoms): 79 to 1,876 s each on 8 vCPUs (AMD EPYC, Intel Xeon).", "r²SCAN single point, with a search for lower electronic states, in the DFT code, 2 runs (96 atoms): 659 to 853 s each on 8 vCPUs (AMD EPYC).", "PBEsol stresses of the perfect crystal, for its lattice, in the DFT code (2 atoms): 13 s on 16 vCPUs (AMD EPYC).", "PBEsol single point, with a search for lower electronic states, in the DFT code, 2 runs (96 atoms): 295 to 467 s each on 8 vCPUs (AMD EPYC).", "RPBE stresses of the perfect crystal, for its lattice, in the DFT code (2 atoms): 13 s on 16 vCPUs (AMD EPYC).", "RPBE single point, with a search for lower electronic states, in the DFT code, 2 runs (96 atoms): 255 to 448 s each on 8 vCPUs (AMD EPYC).", "r²SCAN single point, with a search for lower electronic states, in the DFT code, 7 runs (132 atoms): 949 to 1,359 s each on 16 vCPUs (AMD EPYC, Intel Xeon).", "PBEsol single point, with a search for lower electronic states, in the DFT code (132 atoms): 1,282 s on 16 vCPUs (Intel Xeon).", "PBEsol single point, with a search for lower electronic states, in the DFT code, 2 runs (132 atoms): 21 to 32 s each on one H200.", "RPBE single point, with a search for lower electronic states, in the DFT code (132 atoms): 703 s on 16 vCPUs (Intel Xeon).", "RPBE single point, with a search for lower electronic states, in the DFT code, 2 runs (132 atoms): 25 to 38 s each on one H200.", "r²SCAN relaxation, 6 runs (132 atoms): 342 to 439 s each on 16 vCPUs (AMD EPYC, Intel Xeon).", "r²SCAN single point, with a search for lower electronic states, in the DFT code, in which at least one calculation stopped for want of memory (132 atoms): 4,248 s on 16 vCPUs (AMD EPYC).", "r²SCAN single point, with a search for lower electronic states, in the DFT code (132 atoms): 178 s on one H200.", "r²SCAN single point, with a search for lower electronic states, in the DFT code, 3 runs (132 atoms): 2,133 to 5,448 s each on 32 vCPUs (AMD EPYC, AMD EPYC 9755, Intel Xeon).", "PBEsol single point, with a search for lower electronic states, in the DFT code, 2 runs (132 atoms): 33 to 43 s each on one H100.", "RPBE single point, with a search for lower electronic states, in the DFT code, 2 runs (132 atoms): 40 to 41 s each on one H100."]}